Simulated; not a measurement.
{"material": "LuNiC2", "structure_type": "space group Amm2", "space_group": "Amm2 (38)", "method": "Plane-wave PAW DFT, on a perfect, fully ordered crystal. r²SCAN, PBEsol and RPBE each relaxed it at 0 K within its space group, and searched its primitive cell for a lower electronic or magnetic state. Each keeps its own lattice. The main method is r²SCAN, whose lattice and moments any further method takes, with no such search. Spin–orbit coupling is left out unless it's named. The values are thermal means at 295 K over the interpolated bands' Fermi surface, of both spins. ρλ is the resistivity times the mean free path if every state has the same path, and at equal specularity and reflection a lower one usually means that walls and grain boundaries cost less. Its mean is that of the mean conductivity. The ballistic conductance is per area of the named plane. Sheets are counted in the double-zone scheme where the space group sticks bands together. These values have no lab check of their own.", "conventional_cell_by_method": {"r²SCAN": {"a_A": 3.4606, "b_A": 4.4556, "c_A": 5.9227}, "PBEsol": {"a_A": 3.4145, "b_A": 4.4539, "c_A": 5.8803}, "RPBE": {"a_A": 3.5184, "b_A": 4.5185, "c_A": 6.0037}}, "primitive_cell_in_r²SCAN": {"vectors_A": [[3.4606, 0.0, 0.0], [0.0, 2.2278, 2.9613], [0.0, -2.2278, 2.9613]], "fractional_sites": [["Lu", 0.0, 0.0001, 0.0001], ["Ni", 0.5, 0.3908, 0.3908], ["C", 0.5, 0.8542, 0.5463], ["C", 0.5, 0.5463, 0.8542]]}, "doubts": ["Some of these results are doubtful; see the notes after them."], "by_method": {"r²SCAN": {"rho_lambda_1e-16_ohm_m2": {"along a": 9.93, "along b": 36.9, "along c": 67.9, "mean": 21.1}, "ballistic_conductance_1e15_S_m2": {"(001)": 0.171, "(100)": 0.584, "(010)": 0.265, "(110)": 0.469, "(101)": 0.51, "(011)": 0.236, "(111)": 0.432, "mean over all planes": 0.356}, "area_of_both_spins_per_A2": 14.5, "mean_speed_1e5_m_s": 4.95, "states_per_eV_and_atom": 0.221}, "PBEsol": {"rho_lambda_1e-16_ohm_m2": {"along a": 9.97, "along b": 37.3, "along c": 52.4, "mean": 20.5}, "ballistic_conductance_1e15_S_m2": {"(001)": 0.206, "(100)": 0.589, "(010)": 0.264, "(110)": 0.475, "(101)": 0.517, "(011)": 0.245, "(111)": 0.439, "mean over all planes": 0.365}, "area_of_both_spins_per_A2": 14.9, "mean_speed_1e5_m_s": 4.57, "states_per_eV_and_atom": 0.248}, "RPBE": {"rho_lambda_1e-16_ohm_m2": {"along a": 10.3, "along b": 34.4, "along c": 62.3, "mean": 21.1}, "ballistic_conductance_1e15_S_m2": {"(001)": 0.18, "(100)": 0.57, "(010)": 0.276, "(110)": 0.462, "(101)": 0.5, "(011)": 0.246, "(111)": 0.426, "mean over all planes": 0.356}, "area_of_both_spins_per_A2": 14.5, "mean_speed_1e5_m_s": 4.55, "states_per_eV_and_atom": 0.256}, "r²SCAN with spin–orbit coupling": {"rho_lambda_1e-16_ohm_m2": {"along a": 9.93, "along b": 36.9, "along c": 67.9, "mean": 21.1}, "ballistic_conductance_1e15_S_m2": {"(001)": 0.172, "(100)": 0.584, "(010)": 0.265, "(110)": 0.469, "(101)": 0.51, "(011)": 0.236, "(111)": 0.432, "mean over all planes": 0.356}, "area_of_both_spins_per_A2": 14.5, "mean_speed_1e5_m_s": 4.95, "states_per_eV_and_atom": 0.221}, "LAK": {"rho_lambda_1e-16_ohm_m2": {"along a": 9.86, "along b": 37.1, "along c": 78.9, "mean": 21.3}, "ballistic_conductance_1e15_S_m2": {"(001)": 0.155, "(100)": 0.584, "(010)": 0.265, "(110)": 0.469, "(101)": 0.509, "(011)": 0.23, "(111)": 0.431, "mean over all planes": 0.353}, "area_of_both_spins_per_A2": 14.4, "mean_speed_1e5_m_s": 5.15, "states_per_eV_and_atom": 0.208}, "TASK": {"rho_lambda_1e-16_ohm_m2": {"along a": 9.94, "along b": 34.3, "along c": 66.9, "mean": 20.7}, "ballistic_conductance_1e15_S_m2": {"(001)": 0.169, "(100)": 0.585, "(010)": 0.278, "(110)": 0.474, "(101)": 0.513, "(011)": 0.246, "(111)": 0.437, "mean over all planes": 0.362}, "area_of_both_spins_per_A2": 14.7, "mean_speed_1e5_m_s": 5.34, "states_per_eV_and_atom": 0.209}, "HSE06": {"rho_lambda_1e-16_ohm_m2": {"along a": 9.74, "along b": 37.2, "along c": 112.0, "mean": 21.7}, "ballistic_conductance_1e15_S_m2": {"(001)": 0.123, "(100)": 0.585, "(010)": 0.265, "(110)": 0.468, "(101)": 0.508, "(011)": 0.223, "(111)": 0.429, "mean over all planes": 0.346}, "area_of_both_spins_per_A2": 14.1, "mean_speed_1e5_m_s": 6.68, "states_per_eV_and_atom": 0.152}}, "mean_rho_lambda": {"range_across_methods_as_percent_of_their_mean": 5.4, "over_copper's_in_the_same_functional": {"r²SCAN": 3.2, "PBEsol": 3.15, "RPBE": 3.04, "r²SCAN with spin–orbit coupling": 3.2, "LAK": 3.23, "TASK": 3.15, "HSE06": 3.29}}, "sheets_in_r²SCAN_at_0_K_with_at_least_1_percent_of_the_area": [{"copies": 1, "form": "open", "percent_of_the_area": 100.0, "mean_speed_1e5_m_s": 4.95}], "percent_of_the_projected_states_within_0.1_eV_of_the_Fermi_level_in_r²SCAN": {"Lu s": 2, "Lu p": 1, "Lu d": 36, "Ni p": 2, "Ni d": 29, "C s": 1, "C p": 28}, "notes_on_the_results": {"doubts": ["In PBEsol the program warned that its phonons hadn't converged with their meshes.", "Its lattice has imaginary harmonic phonons at 295 K in r²SCAN, PBEsol, RPBE and r²SCAN with spin–orbit coupling, of up to 11i meV. Whether the real crystal keeps this structure wasn't calculated."]}, "run_times": ["r²SCAN relaxation of the crystal, with a search for lower electronic states, in the DFT code (4 atoms): 128 s on 32 vCPUs (AMD EPYC 9755).", "PBEsol relaxation of the crystal, with a search for lower electronic states, in the DFT code (4 atoms): 80 s on 32 vCPUs (Intel Xeon).", "RPBE relaxation of the crystal, with a search for lower electronic states, in the DFT code (4 atoms): 70 s on 32 vCPUs (Intel Xeon).", "r²SCAN Fermi surface, in the DFT code (4 atoms): 16 s on 16 vCPUs (AMD EPYC).", "PBEsol Fermi surface, in the DFT code (4 atoms): 13 s on 16 vCPUs (Intel Xeon).", "RPBE Fermi surface, in the DFT code (4 atoms): 10 s on 16 vCPUs (AMD EPYC).", "r²SCAN with spin–orbit coupling Fermi surface, in the DFT code (4 atoms): 74 s on 16 vCPUs (Intel Xeon 6975P-C).", "LAK Fermi surface, in the DFT code (4 atoms): 17 s on 16 vCPUs (AMD EPYC).", "TASK Fermi surface, in the DFT code (4 atoms): 19 s on 16 vCPUs (Intel Xeon 6975P-C).", "HSE06 Fermi surface, in the DFT code (4 atoms): 58 s on 16 vCPUs (Intel Xeon 6975P-C)."]}